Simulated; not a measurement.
{"series": "Paramagnetic pairs with an interstitial H in 4H-SiC, at the charge 0", "what_changes": "its partner (a small v is a vacancy)", "about": "These values are gathered from the members' own records, and the series may have further members that aren't given here. A pair of members is compared in the methods that have both. The methods disagree on it if two put it in opposite orders, each by more than any stated margin, and it's otherwise too close to tell if one is within that margin. Signs are counted likewise. A percentage is null where the mean size is within the margin. Agreement between methods doesn't show that they're right.", "quantities": [{"quantity": "the principal hyperfine coupling of ¹³C, for the shell and along the axis where it's largest in HSE06, in MHz", "methods_and_checks": ["These are calculated by DFT in VASP, in HSE06, a dielectric-dependent PBE0, r²SCAN and PBEsol, all at HSE06's static structure, with no spin–orbit coupling. Even in the hybrids, a small isotropic part can be off by tens of per cent or more for that reason, as each record's tests on radicals show. Each cell has one k-point. For the same spin density a coupling goes as 1/S. Against measured couplings, HSE06's median error in size was 7% for nuclei other than transition-metal guests' own, which passed our check, and 39% for those, which missed it: d³ and d⁵ ions were too small, and the d⁷ and d⁸ ions of Co, Ni and Cu too large."], "members": [{"member": "Be_Si, S = 1/2", "note": "on the quasi-cubic site of Si; averaged over more symmetry than its spin has in this cell. In PBEsol this coupling differs between the one k-point and a mesh by 10% of the larger.", "HSE06": 86.8, "DD-PBE0": 69.2, "r²SCAN": 73.9, "PBEsol": 43.6}, {"member": "C_Si, S = 1/2", "note": "on the hexagonal site of Si", "HSE06": 226.0, "DD-PBE0": 208.0, "r²SCAN": 283.0, "PBEsol": 165.0}, {"member": "C_i, S = 1/2", "HSE06": 156.0, "DD-PBE0": 147.0, "r²SCAN": 203.0, "PBEsol": 125.0}, {"member": "Ge_Si, S = 1/2", "note": "on the quasi-cubic site of Si; never the lowest charge. In PBEsol this coupling differs between the one k-point and a mesh by 13% of the larger.", "HSE06": 28.8, "DD-PBE0": 27.9, "r²SCAN": 31.9, "PBEsol": 26.1}, {"member": "Mg_Si, S = 1/2", "note": "on the quasi-cubic site of Si", "HSE06": 133.0, "DD-PBE0": 115.0, "r²SCAN": 145.0, "PBEsol": 84.4}, {"member": "O_C, S = 1/2", "note": "on the quasi-cubic site of C; never the lowest charge. In PBEsol this coupling differs between the one k-point and a mesh by 49% of the larger.", "HSE06": 18.8, "DD-PBE0": 19.0, "r²SCAN": 19.6, "PBEsol": 20.0}, {"member": "O_i, S = 1/2", "note": "never the lowest charge. In PBEsol this coupling differs between the one k-point and a mesh by 15% of the larger.", "HSE06": 36.0, "DD-PBE0": 34.8, "r²SCAN": 38.7, "PBEsol": 31.1}, {"member": "Si_C, S = 1/2", "note": "on the hexagonal site of C; never the lowest charge", "HSE06": 48.8, "DD-PBE0": 47.9, "r²SCAN": 51.3, "PBEsol": 46.7}, {"member": "Ti_Si, S = 1/2", "note": "on the quasi-cubic site of Si; the PAW file's error in its metal's a is large; never the lowest charge", "HSE06": -13.2, "DD-PBE0": -12.7, "r²SCAN": -8.81, "PBEsol": -11.5}, {"member": "V_Si, S = 1", "note": "on the quasi-cubic site of Si", "HSE06": -13.1, "DD-PBE0": -12.4, "r²SCAN": -11.1, "PBEsol": -11.4}, {"member": "v_C, S = 1/2", "note": "on the quasi-cubic site of C", "HSE06": 39.3, "DD-PBE0": 37.7, "r²SCAN": 43.6, "PBEsol": 33.3}, {"member": "v_Si, S = 3/2", "note": "on the hexagonal site of Si; another state is lower", "HSE06": 75.8, "DD-PBE0": 72.4, "r²SCAN": 93.9, "PBEsol": 62.9}], "agreement": {"margin": 1.0, "all methods": {"on_each_member's_sign": {"agree": 12, "disagree": 0}, "on_each_pair's_order": {"agree": 63, "disagree": 2, "too_close_to_tell": 1}}, "DD-PBE0 against HSE06": {"on_each_member's_sign": {"agree": 12, "disagree": 0}, "on_each_pair's_order": {"agree": 64, "disagree": 1, "too_close_to_tell": 1}, "mean_difference": -5.77, "mean_absolute_difference_as_percent_of_the_mean_size": 8.2, "mean_absolute_difference_in_changes_between_members_as_percent_of_their_mean_size": 10.2}, "r²SCAN against HSE06": {"on_each_member's_sign": {"agree": 12, "disagree": 0}, "on_each_pair's_order": {"agree": 64, "disagree": 1, "too_close_to_tell": 1}, "mean_difference": 11.7, "mean_absolute_difference_as_percent_of_the_mean_size": 19.0, "mean_absolute_difference_in_changes_between_members_as_percent_of_their_mean_size": 25.2}, "PBEsol against HSE06": {"on_each_member's_sign": {"agree": 12, "disagree": 0}, "on_each_pair's_order": {"agree": 63, "disagree": 2, "too_close_to_tell": 1}, "mean_difference": -17.3, "mean_absolute_difference_as_percent_of_the_mean_size": 24.8, "mean_absolute_difference_in_changes_between_members_as_percent_of_their_mean_size": 30.3}}}, {"quantity": "the principal hyperfine coupling of ²⁹Si, for the shell and along the axis where it's largest in HSE06, in MHz", "methods_and_checks": ["These are calculated by DFT in VASP, in HSE06, a dielectric-dependent PBE0, r²SCAN and PBEsol, all at HSE06's static structure, with no spin–orbit coupling. Even in the hybrids, a small isotropic part can be off by tens of per cent or more for that reason, as each record's tests on radicals show. Each cell has one k-point. For the same spin density a coupling goes as 1/S. Against measured couplings, HSE06's median error in size was 7% for nuclei other than transition-metal guests' own, which passed our check, and 39% for those, which missed it: d³ and d⁵ ions were too small, and the d⁷ and d⁸ ions of Co, Ni and Cu too large."], "members": [{"member": "Be_Si, S = 1/2", "note": "on the quasi-cubic site of Si; averaged over more symmetry than its spin has in this cell", "HSE06": 23.6, "DD-PBE0": 18.7, "r²SCAN": 18.3, "PBEsol": 10.6}, {"member": "C_Si, S = 1/2", "note": "on the hexagonal site of Si", "HSE06": -94.3, "DD-PBE0": -94.6, "r²SCAN": -101.0, "PBEsol": -94.7}, {"member": "C_i, S = 1/2", "HSE06": -101.0, "DD-PBE0": -100.0, "r²SCAN": -104.0, "PBEsol": -97.8}, {"member": "Ge_Si, S = 1/2", "note": "on the quasi-cubic site of Si; never the lowest charge. In PBEsol this coupling differs between the one k-point and a mesh by 16% of the larger.", "HSE06": -36.0, "DD-PBE0": -36.2, "r²SCAN": -38.9, "PBEsol": -37.1}, {"member": "Mg_Si, S = 1/2", "note": "on the quasi-cubic site of Si. In PBEsol this coupling differs between the one k-point and a mesh by 14% of the larger.", "HSE06": 33.2, "DD-PBE0": 28.0, "r²SCAN": 28.6, "PBEsol": 17.8}, {"member": "O_C, S = 1/2", "note": "on the quasi-cubic site of C; never the lowest charge", "HSE06": -535.0, "DD-PBE0": -494.0, "r²SCAN": -556.0, "PBEsol": -392.0}, {"member": "O_i, S = 1/2", "note": "never the lowest charge", "HSE06": -90.7, "DD-PBE0": -84.0, "r²SCAN": -99.0, "PBEsol": -71.4}, {"member": "Si_C, S = 1/2", "note": "on the hexagonal site of C; never the lowest charge", "HSE06": -186.0, "DD-PBE0": -178.0, "r²SCAN": -192.0, "PBEsol": -165.0}, {"member": "Ti_Si, S = 1/2", "note": "on the quasi-cubic site of Si; the PAW file's error in its metal's a is large; never the lowest charge", "HSE06": -46.9, "DD-PBE0": -48.6, "r²SCAN": -47.9, "PBEsol": -51.5}, {"member": "V_Si, S = 1", "note": "on the quasi-cubic site of Si", "HSE06": -21.4, "DD-PBE0": -22.5, "r²SCAN": -22.8, "PBEsol": -25.2}, {"member": "v_C, S = 1/2", "note": "on the quasi-cubic site of C", "HSE06": -458.0, "DD-PBE0": -436.0, "r²SCAN": -474.0, "PBEsol": -388.0}, {"member": "v_Si, S = 3/2", "note": "on the hexagonal site of Si; another state is lower", "HSE06": 11.2, "DD-PBE0": 10.2, "r²SCAN": 11.2, "PBEsol": 8.16}], "agreement": {"margin": 1.0, "all methods": {"on_each_member's_sign": {"agree": 12, "disagree": 0}, "on_each_pair's_order": {"agree": 66, "disagree": 0}}, "DD-PBE0 against HSE06": {"on_each_member's_sign": {"agree": 12, "disagree": 0}, "on_each_pair's_order": {"agree": 66, "disagree": 0}, "mean_difference": 5.36, "mean_absolute_difference_as_percent_of_the_mean_size": 5.7, "mean_absolute_difference_in_changes_between_members_as_percent_of_their_mean_size": 6.9}, "r²SCAN against HSE06": {"on_each_member's_sign": {"agree": 12, "disagree": 0}, "on_each_pair's_order": {"agree": 66, "disagree": 0}, "mean_difference": -6.35, "mean_absolute_difference_as_percent_of_the_mean_size": 4.7, "mean_absolute_difference_in_changes_between_members_as_percent_of_their_mean_size": 3.5}, "PBEsol against HSE06": {"on_each_member's_sign": {"agree": 12, "disagree": 0}, "on_each_pair's_order": {"agree": 66, "disagree": 0}, "mean_difference": 17.9, "mean_absolute_difference_as_percent_of_the_mean_size": 18.2, "mean_absolute_difference_in_changes_between_members_as_percent_of_their_mean_size": 22.3}}}]}